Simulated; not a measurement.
{"formula": "La2PdSi3", "space_group": "P6/mmm", "property": "orbital make-up of the electronic states", "method": {"name": "r²SCAN, with Löwdin's projections of the states", "program": "our DFT code", "known_error": "In our tests on 61 crystals, our DFT code and VASP agreed within 0.05 eV on a centre and 1 point on a share nine times in ten, but another choice of orbitals often changes a share by 10 to 60% of itself, and typically moves a centre by 0.1 eV, or by 0.3 for an early metal's d and 0.7 for a metal's p."}, "notes": ["Our DFT code projects the states on free atoms' orbitals, made orthogonal by Löwdin's method, and our own script averages over energy, so counts and shares are approximate.", "A shell's centre is the mean energy of the middle 80% of its filled states, over all its element's atoms, and its marks are the means around their 10% and 90% points. Its count includes its share of the bonds, so a formally empty shell has one too.", "Energies are from the Fermi level, and states are counted down to −12 eV, or −17 for La 5d and Si 3p. A shell may have gaps between its marks, so its centre is a mean and needn't be a level. Weight in a distant band can pull a mark far out, and the centre too.", "Densities of states are of both spins, and are converged to about 5%, except beside narrow peaks and in dips. Those at the Fermi level are averaged over about 0.1 eV, so beside a steep edge they take in its tail.", "The rest of the states lies in shells that aren't named, such as most elements' outer s, or in no orbital, as between the atoms. Most metals' empty p shells aren't projected on, so their neighbours' counts and shares take in part of that weight.", "The d shell of La is wide enough to take in part of the neighbours' states, so its weight in the filled states and at the Fermi level can be too high.", "The f shell of La is empty in the free atom, so its count is mixed in from other states, and its weight in the filled states and at the Fermi level depends much on the projection."], "caution": "The crystal's structure or ground state is in some doubt; see the notes after the results.", "structure": {"cell": {"a": 8.319, "c": 4.412}, "sites": [["La", "1a", 0, 0, 0], ["La", "3f", 0.5, 0, 0], ["Pd", "2d", "1/3", "2/3", 0.5], ["Si", "6m", 0.1654, 0.3308, 0.5]], "relaxed_in": "r²SCAN", "starting_structure": "a guess, made by putting other elements into another crystal's structure, and relaxing or resizing it with learned potentials"}, "values": {"filled_shells": {"La 5d": {"electrons_per_atom": 2.1, "centre_eV": -2.38, "lower_mark_eV": -7.3, "upper_mark_eV": -0.3}, "La 4f": {"electrons_per_atom": 0.2, "centre_eV": -1.9, "lower_mark_eV": -5.3, "upper_mark_eV": -0.2}, "Pd 4d": {"electrons_per_atom": 9.2, "centre_eV": -3.73, "lower_mark_eV": -5.0, "upper_mark_eV": -2.1}, "Si 3p": {"electrons_per_atom": 2.9, "centre_eV": -3.06, "lower_mark_eV": -6.9, "upper_mark_eV": -0.9}}, "states_at_the_fermi_level_per_eV_per_atom": 0.52, "mean_states_per_eV_per_atom_in_ranges_from_the_fermi_level": {"−1.5 to 0 eV": 0.49, "−0.3 to 0 eV": 0.48, "0 to 0.3 eV": 0.37, "0 to 1.5 eV": 0.48}, "shares_at_the_fermi_level_percent": {"La 5d": 52, "Si 3p": 26, "Pd 4d": 6, "La 4f": 5, "the rest": 10}, "states_at_the_fermi_level_per_eV_per_atom_of_its_element": {"La 5d": 0.81, "La 4f": 0.084, "Pd 4d": 0.19, "Si 3p": 0.28}}, "ground_state": {"method": "r²SCAN", "program": "our DFT code", "energy_above_hull_meV_per_atom": 0, "magnetic_order": "none"}, "notes_on_the_results": {"notes": ["Within 1.5 eV of the Fermi level the density of states, per eV and atom and averaged over about 0.1 eV, is highest (1.08) at +1.45 eV. Within 1.5 eV of the Fermi level it is lowest (0.27) at +0.45 eV.", "The remaining notes are on the crystal's structure and ground state.", "Learned potentials relaxed some other structures of this formula and put them higher, and DFT didn't calculate them, so one may still be lower."]}, "run_times": {"this_property": ["Our DFT code, r²SCAN single point with density of states (12 atoms, 200 k-points, 1,215-point k-mesh for the density of states): 10 s on 16 vCPUs (AMD EPYC)."]}}